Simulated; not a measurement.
{"series": "Adsorption of ethyl compounds, EtX, on amorphous HfO₂ with 6.7 OH per nm²", "what_changes": "the head group X", "about": "These values are gathered from the members' own records, and the series may have further members that aren't given here. A pair of members is compared in the methods that have both. The methods disagree on it if two put it in opposite orders, each by more than any stated margin, and it's otherwise too close to tell if one is within that margin. Signs are counted likewise. A percentage is null where the mean size is within the margin. Agreement between methods doesn't show that they're right.", "quantities": [{"quantity": "adsorption energy, in eV", "methods_and_checks": ["Plane-wave PAW DFT, with one adsorbate in a periodic slab's cell. A learned potential proposed the poses, r²SCAN+rVV10 relaxed the best, and the other functionals took its lowest structure, which they relaxed again on metals and left as it was elsewhere, so another form may be lower in them. Each value is for the lowest structure found in which the adsorbate stays whole, counted from the clean slab and the free adsorbate, and is negative for binding. A member that reacted in every start, or in effect in its lowest structure, is missing. Reactions weren't searched for and no barrier was calculated, so a member with no remark on a lower product may be only metastable too. Members can also differ in their cell, as each one's coverage shows, and unlike surfaces in their slab's thickness and in how fully they're ended."], "members": [{"member": "C2H6", "note": "0.8 per nm²; no bond to the surface, reaching below the outermost atoms; its class is unchecked against measurements", "r²SCAN+rVV10": -0.46, "rev-vdW-DF2": -0.38, "RPBE-D3": -0.53, "HSE06-D3": -0.52, "ωB97M-V": -0.5}, {"member": "EtNH2", "note": "0.8 per nm²; N bonded to the surface's Hf at 2.44 Å, reaching below the outermost atoms; its class is unchecked against measurements", "r²SCAN+rVV10": -1.35, "rev-vdW-DF2": -1.17, "RPBE-D3": -1.22, "HSE06-D3": -1.37, "ωB97M-V": -1.4}, {"member": "EtOH", "note": "0.8 per nm²; O bonded to the surface's Hf at 2.40 Å, reaching below the outermost atoms; its class is unchecked against measurements", "r²SCAN+rVV10": -1.13, "rev-vdW-DF2": -0.95, "RPBE-D3": -0.94, "HSE06-D3": -1.1, "ωB97M-V": -1.17}, {"member": "EtSH", "note": "0.8 per nm²; S bonded to the surface's Hf at 2.97 Å, reaching below the outermost atoms; its class is unchecked against measurements", "r²SCAN+rVV10": -0.96, "rev-vdW-DF2": -0.81, "RPBE-D3": -0.87, "HSE06-D3": -1.07, "ωB97M-V": -1.01}, {"member": "EtCOOH", "note": "0.8 per nm²; O bonded to the surface's Hf at 2.34 Å, hydrogen-bonded, reaching below the outermost atoms; its class is unchecked against measurements", "r²SCAN+rVV10": -1.5, "rev-vdW-DF2": -1.26, "RPBE-D3": -1.16, "HSE06-D3": -1.48, "ωB97M-V": -1.51}, {"member": "EtI", "note": "0.8 per nm²; I bonded to the surface's Hf at 3.52 Å, reaching below the outermost atoms; its class is unchecked against measurements", "r²SCAN+rVV10": -0.84, "rev-vdW-DF2": -0.71, "RPBE-D3": -0.81, "HSE06-D3": -1.03, "ωB97M-V": -0.93}], "agreement": {"margin": 0.05, "all methods": {"on_each_member's_sign": {"agree": 6, "disagree": 0}, "on_each_pair's_order": {"agree": 12, "disagree": 1, "too_close_to_tell": 2}}, "rev-vdW-DF2 against r²SCAN+rVV10": {"on_each_member's_sign": {"agree": 6, "disagree": 0}, "on_each_pair's_order": {"agree": 15, "disagree": 0}, "mean_difference": 0.16, "mean_absolute_difference_as_percent_of_the_mean_size": 15.4, "mean_absolute_difference_in_changes_between_members_as_percent_of_their_mean_size": 14.2}, "RPBE-D3 against r²SCAN+rVV10": {"on_each_member's_sign": {"agree": 6, "disagree": 0}, "on_each_pair's_order": {"agree": 14, "disagree": 1}, "mean_difference": 0.118, "mean_absolute_difference_as_percent_of_the_mean_size": 13.6, "mean_absolute_difference_in_changes_between_members_as_percent_of_their_mean_size": 37.2}, "HSE06-D3 against r²SCAN+rVV10": {"on_each_member's_sign": {"agree": 6, "disagree": 0}, "on_each_pair's_order": {"agree": 13, "disagree": 0, "too_close_to_tell": 2}, "mean_difference": -0.055, "mean_absolute_difference_as_percent_of_the_mean_size": 6.9, "mean_absolute_difference_in_changes_between_members_as_percent_of_their_mean_size": 22.2}, "ωB97M-V against r²SCAN+rVV10": {"on_each_member's_sign": {"agree": 6, "disagree": 0}, "on_each_pair's_order": {"agree": 15, "disagree": 0}, "mean_difference": -0.0467, "mean_absolute_difference_as_percent_of_the_mean_size": 4.5, "mean_absolute_difference_in_changes_between_members_as_percent_of_their_mean_size": 6.4}}}]}